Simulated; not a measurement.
{"material": "Ccce AuSn₄(001) on Pnma LaBO₃(011)", "family": "metals on semiconductors and insulators", "design": {"substrate": "LaBO3", "film": "AuSn4", "fit": 1}, "method": "One abrupt interface between two stoichiometric slabs in vacuum, at 0 K, with the film strained to the substrate. Indices are on the axes of each space group's standard setting. Each crystal was relaxed beforehand in r²SCAN+rVV10 in VASP. The learned potential PET-MAD ranked its faces and endings, and with D3 chose the arrangement, and but for magnetic metals and some other magnets set the film's thinning and inner displacements and each slab's far face, which DFT holds as they are. r²SCAN+rVV10 in our DFT code (PAW, 480 eV, dipole correction) relaxed up to 6 Å on each side of the interface, and the same atoms of each slab alone, for up to three pairs of endings. The values are those of the pair with the highest work of separation less the cost of its two cuts, which is the potential's less what the bare slabs gain in DFT. Band edges are those of the unstrained bulk crystals in HSE06, plus any spin–orbit shift from r²SCAN in VASP, lined up by the atoms' potentials in each slab's middle, and followed to the interface along any field there.", "check_against_measurements": {"summary": "The barriers were compared with published measurements on 249 pairs, whatever face was measured and with a pair's two barriers related by its measured gap, and were 0.45 eV off for electrons and 0.53 for holes (root mean square), with the largest misses on wide gaps. Their differences between two substrates under one metal beat predicting none, though for electrons only narrowly without the gaps of over 5 eV, but those between two metals on one substrate didn't: they were 0.44 eV off against 0.38, though 70% of those measured at 0.2 eV or more had the right sign. The works were compared with those of 62 pairs, mostly from liquid drops on ceramics or glass and then raised by 28% (the median by which the solid metals' calculated surface energies exceed their liquids' measured surface tensions), and were 0.76 J/m² too high on average, most of all on nitrides, SiC and diamond, and their differences were worse than predicting none (1.04 against 0.54 J/m²). The dipole is unchecked. Where two metals' barriers were calculated to differ by 0.65 eV or more, the measured difference was typically a third of that, so a ranking of metals is the calculation's, and may not hold in real contacts. The 25 electron barriers that were calculated at 0.6 eV or less, with 1.5 eV or more for holes, were 0.5 eV too low on average. About a fifth of the library was added after this comparison: most of its magnets, ordered alloys and semimetals, every crystal of over 24 atoms, and those with Pr, Nd or a noble gas. Eleven electron barriers with those metals, seven of them Cr's, were then 0.77 eV off, or 0.43 without Cr on BN, which was 2.2 eV too low. Three more were stopped unfinished.", "properties": {"electron barrier": {"bar": "missed, with an error in a change of substrate of 0.63 eV, against a bar of 0.40 and 1.31 for predicting no change", "least_change_taken_as_resolved": "0.65 eV"}, "hole barrier": {"bar": "missed, with an error in a change of substrate of 0.80 eV, against a bar of 0.40 and 1.71 for predicting no change", "least_change_taken_as_resolved": "0.8 eV"}}, "failed": {"a barrier's change between two metals on one substrate": "an error of 0.44 eV, against a bar of 0.40 and 0.38 for predicting no change", "work of separation": "an error in a change of 1.04 J/m², against a bar of 0.45 and 0.54 for predicting no change"}}, "known_limit": "Against measurements of liquid metals on crystals with a gap, this method's works of separation did worse than predicting no change. They are those of ideal, clean faces, and can be many times the measured ones, above all on diamond, SiC and nitrides.", "warnings": ["Nothing tests how far the two crystals would react in time, or whether this interface could be grown. Other faces, endings or oxygen contents can give very different values."], "caution": "Some of these results are doubtful; see the notes after them.", "substrate": {"formula": "LaBO3", "space_group": "Pnma", "lattice_lengths_A": [5.806, 5.108, 8.235], "face": "(011)", "cells_in_the_ending": 1, "outer_planes_before_relaxing": "La₂O₂, O₄ at 0.7 Å, B₄ at 1.5 Å, O₄ at 2.2 Å", "on_the_relaxed_bare_face": "each element's outermost atom lies at a depth of 0.0 Å for O, 0.2 Å for La and 1.3 Å for B", "hse06_gap_eV": 6.73, "r2scan_rvv10_gap_without_spin_orbit_coupling_eV": 5.33, "spin_orbit_coupling_included": true, "bare_ionisation_energy_eV": 5.91, "bare_electron_affinity_eV": -0.82}, "film": {"formula": "AuSn4", "space_group": "Ccce", "lattice_lengths_A": [6.533, 11.803, 6.516], "face": "(001)", "cells_in_the_ending": 1, "outer_planes_before_relaxing": "Sn₂, Au at 1.1 Å, Sn₂ at 2.2 Å", "on_the_relaxed_bare_face": "each element's outermost atom lies at a depth of 0.0 Å for Sn and 1.5 Å for Au", "note": "The lattice lengths are the unstrained crystal's, and the bare levels the strained film's.", "bare_work_function_eV": 4.38}, "fit": "3 cells of AuSn₄(001) on 2 of LaBO₃(011), with [3-10] along [11-1], in 112.5 Å² and 260 atoms; the film is strained by −1.1% and −1.6% in the plane and +1.4% along its normal", "values": {"electron_barrier_eV": 4.02, "hole_barrier_eV": 2.71, "work_of_separation_J_per_m2": 0.4, "shortest_distance_across_A": 2.17, "interface_dipole_eV": 1.18}, "standard_errors": {}, "definitions": {"electron_barrier_eV": "The substrate's conduction edge less the Fermi level.", "hole_barrier_eV": "The Fermi level less the substrate's valence edge.", "work_of_separation_J_per_m2": "The energy to part the interface into two relaxed slabs, with the film still strained.", "shortest_distance_across_A": "The shortest distance between an atom of the substrate and one of the film.", "interface_dipole_eV": "How far joining raises the film's levels against the substrate's, from where a common vacuum level puts them."}, "search": ["the learned potential PET-MAD, with D3's dispersion, relaxed 32 placings, and has a work of separation of 0.41 J/m² for this one", "LaBO₃ ends, before relaxing and in one cell of its face, in La₂O₂, O₄ at 0.7 Å, B₄ at 1.5 Å, O₄ at 2.2 Å", "AuSn₄ ends, before relaxing and in one cell of its face, in Sn₂, Au at 1.1 Å, Sn₂ at 2.2 Å"], "other_endings": [], "bonding": "shortest distance across 2.17 Å (Sn–O, the film's atom first); contacts within 1.17 times their covalent radii and 0.7 Å of both atoms' shortest: Sn–O 0.9 per nm² at 2.17 Å, Sn–La 6.2 per nm² at 3.42–3.77 Å, Au–La 0.9 per nm² at 4.00 Å", "structure": {"cell_A": [[5.806, 9.691, 0.0], [-5.806, 9.691, 0.0], [0.0, 0.0, 48.0]], "symbols": "La La O O O O O O B B B B O O O O O O La La La La O O O O O O B B B B O O O O O O La La La La O O O O O O B B B B O O O O O O La La La La O O O O O O B B B B O O O O O O La La La La O O O O O O B B B B O O O O O O La La La La O O O O O O B B B B O O O O O O La La La La O O O O O O B B B B O O O O O O La La La La O O O O O O B B B B O O O O O O La La La La O O O O O O B B B B O O O O O O La La La La O O O O O O B B B B O O O O O O La La Sn Sn Au Sn Sn Sn Sn Au Sn Sn Sn Sn Au Sn Sn Sn Sn Au Sn Sn Sn Sn Au Sn Sn Sn Sn Au Sn Sn Sn Sn Au Sn Sn Sn Sn Au Sn Sn Sn Sn Au Sn Sn Sn Sn Au Sn Sn Sn Sn Au Sn Sn Sn Sn Au Sn Sn", "substrate_atoms": 200, "positions_from_the_learned_potential_A": [[-4.34, 12.14, 6.87], [1.44, 7.29, 6.87], [0.73, 4.84, 6.69], [2.17, 9.68, 6.69], [3.38, 6.13, 7.43], [-0.48, 10.97, 7.43], [-2.42, 13.36, 7.46], [-0.48, 18.2, 7.46], [-2.42, 14.6, 8.05], [-0.48, 9.75, 8.05], [2.36, 9.69, 8.04], [0.54, 4.84, 8.04], [-3.43, 10.88, 8.74], [0.53, 6.04, 8.74], [2.34, 8.51, 8.77], [0.57, 3.67, 8.78], [-0.55, 9.77, 9.45], [-2.35, 14.62, 9.45], [-1.47, 12.2, 9.54], [4.38, 7.36, 9.54], [1.51, 5.03, 10.97], [-4.41, 9.88, 10.97], [0.53, 7.42, 11.11], [-3.44, 12.27, 11.11], [3.48, 8.78, 11.67], [-0.57, 13.62, 11.67], [3.41, 6.4, 11.75], [-0.51, 11.24, 11.75], [3.39, 7.61, 12.39], [-0.49, 12.46, 12.39], [-3.39, 12.3, 12.48], [0.49, 7.46, 12.48], [-3.41, 13.52, 13.13], [0.51, 8.67, 13.13], [-3.48, 11.14, 13.21], [0.57, 6.29, 13.21], [-0.51, 12.49, 13.76], [3.41, 7.65, 13.76], [-1.49, 14.88, 13.89], [-1.41, 10.04, 13.89], [1.49, 7.72, 15.32], [1.41, 2.88, 15.32], [-5.3, 10.12, 15.45], [2.39, 5.27, 15.45], [-2.33, 11.47, 16.01], [-0.57, 16.31, 16.01], [3.41, 9.09, 16.09], [-0.51, 13.93, 16.09], [-2.42, 10.31, 16.73], [-0.49, 15.15, 16.73], [2.42, 5.3, 16.83], [-5.32, 10.15, 16.83], [2.39, 6.52, 17.47], [0.51, 1.68, 17.47], [2.33, 4.14, 17.55], [0.57, 8.99, 17.55], [-0.51, 15.19, 18.1], [-2.39, 10.34, 18.1], [4.32, 7.89, 18.23], [-1.41, 12.73, 18.23], [-4.32, 10.42, 19.67], [1.41, 5.57, 19.67], [0.51, 3.12, 19.79], [2.39, 7.96, 19.79], [-2.33, 14.16, 20.35], [5.23, 9.32, 20.35], [-2.39, 11.78, 20.43], [-0.51, 16.63, 20.43], [-2.42, 13.0, 21.07], [-0.49, 17.84, 21.07], [2.42, 8.0, 21.17], [0.49, 3.15, 21.17], [2.39, 9.21, 21.81], [0.51, 4.37, 21.81], [2.33, 6.83, 21.89], [0.57, 1.99, 21.89], [-0.54, 17.87, 22.44], [-2.37, 13.04, 22.45], [-1.5, 10.57, 22.59], [-1.39, 15.43, 22.6], [1.49, 3.41, 24.04], [1.44, 8.26, 24.04], [0.55, 5.84, 24.12], [-3.45, 10.68, 24.12], [3.45, 7.1, 24.86], [-0.59, 11.93, 24.72], [-2.41, 14.44, 24.93], [5.3, 9.61, 24.74], [3.37, 5.95, 25.59], [-0.53, 10.75, 25.45], [-3.39, 10.68, 25.53], [0.49, 5.85, 25.52], [-3.39, 11.91, 26.12], [0.51, 7.09, 26.12], [2.42, 9.51, 26.13], [0.5, 4.64, 26.14], [-0.69, 10.76, 26.8], [3.47, 5.97, 26.99], [-1.46, 13.09, 26.76], [4.42, 8.46, 26.72], [1.47, 12.14, 6.87], [-4.36, 7.29, 6.87], [0.73, 14.53, 6.69], [-3.64, 9.68, 6.69], [-2.42, 6.13, 7.43], [-0.48, 1.28, 7.43], [3.38, 13.36, 7.46], [-0.48, 8.51, 7.46], [-2.42, 4.91, 8.05], [5.33, 9.75, 8.05], [-3.45, 9.69, 8.04], [0.54, 14.53, 8.04], [2.37, 10.88, 8.74], [0.53, 15.73, 8.74], [-3.47, 8.51, 8.77], [0.57, 13.36, 8.78], [5.26, 9.77, 9.45], [-2.35, 4.93, 9.45], [-1.47, 2.51, 9.54], [-1.43, 7.36, 9.54], [1.51, 14.72, 10.97], [1.4, 9.88, 10.97], [0.53, 17.11, 11.11], [2.37, 12.27, 11.11], [-2.33, 8.78, 11.67], [-0.57, 3.93, 11.67], [-2.39, 6.4, 11.75], [-0.51, 1.55, 11.75], [-2.42, 7.61, 12.39], [-0.49, 2.77, 12.39], [2.42, 12.3, 12.48], [0.49, 17.15, 12.48], [2.39, 13.52, 13.13], [0.51, 18.37, 13.13], [2.33, 11.14, 13.21], [0.57, 15.99, 13.21], [-0.51, 2.8, 13.76], [-2.39, 7.65, 13.76], [-1.49, 5.19, 13.89], [4.39, 10.04, 13.89], [-4.32, 7.72, 15.32], [1.41, 12.57, 15.32], [0.51, 10.12, 15.45], [2.39, 14.96, 15.45], [3.48, 11.47, 16.01], [-0.57, 6.62, 16.01], [-2.39, 9.09, 16.09], [-0.51, 4.24, 16.09], [3.39, 10.31, 16.73], [-0.49, 5.46, 16.73], [2.42, 14.99, 16.83], [0.49, 10.15, 16.83], [-3.41, 6.52, 17.47], [0.51, 11.37, 17.47], [2.33, 13.83, 17.55], [-5.23, 8.99, 17.55], [-0.51, 5.49, 18.1], [3.41, 10.34, 18.1], [-1.49, 7.89, 18.23], [-1.41, 3.04, 18.23], [1.49, 10.42, 19.67], [1.41, 15.26, 19.67], [0.51, 12.81, 19.79], [-3.41, 7.96, 19.79], [-2.33, 4.47, 20.35], [-0.57, 9.32, 20.35], [3.41, 11.78, 20.43], [-0.51, 6.94, 20.43], [3.39, 13.0, 21.07], [-0.49, 8.15, 21.07], [-3.39, 8.0, 21.17], [0.49, 12.84, 21.17], [-3.41, 9.21, 21.81], [0.51, 14.06, 21.81], [-3.48, 6.83, 21.89], [0.57, 11.68, 21.89], [-0.52, 8.18, 22.44], [3.43, 13.03, 22.44], [4.29, 10.59, 22.57], [-1.39, 5.73, 22.59], [1.46, 13.1, 24.03], [-4.37, 8.25, 24.03], [0.53, 15.53, 24.1], [2.35, 10.69, 24.1], [-2.32, 7.11, 24.71], [-0.57, 2.28, 24.68], [-2.4, 4.75, 24.75], [-0.51, 9.56, 24.76], [-2.37, 5.95, 25.45], [-0.52, 1.12, 25.42], [2.4, 10.72, 25.5], [0.43, 15.55, 25.5], [2.39, 11.96, 26.07], [0.42, 16.79, 26.08], [-3.39, 9.46, 26.13], [0.4, 14.33, 26.11], [5.11, 10.83, 26.77], [-2.2, 5.95, 26.79], [-1.49, 3.5, 26.67], [-1.42, 8.31, 26.73], [0.22, 9.14, 41.31], [3.35, 9.93, 41.3], [-1.13, 11.15, 40.03], [0.41, 13.42, 39.32], [3.15, 5.66, 39.31], [0.43, 10.02, 38.06], [3.13, 9.06, 38.06], [-1.12, 14.38, 37.02], [0.41, 12.2, 35.94], [3.17, 6.88, 35.94], [0.4, 8.97, 34.82], [3.17, 10.11, 34.82], [-1.12, 11.16, 33.78], [0.3, 13.31, 32.63], [3.13, 5.92, 32.7], [0.52, 10.04, 31.49], [3.21, 8.74, 30.61], [-1.34, 14.39, 30.56], [0.23, 12.32, 29.65], [2.72, 6.13, 29.05], [0.22, 2.68, 41.31], [-2.46, 13.16, 41.3], [-1.13, 4.69, 40.03], [0.41, 6.96, 39.32], [-2.66, 8.89, 39.31], [0.43, 3.56, 38.06], [-2.68, 12.29, 38.06], [-1.12, 7.92, 37.02], [0.41, 5.74, 35.94], [-2.64, 10.11, 35.94], [0.4, 2.51, 34.82], [-2.64, 13.34, 34.82], [-1.12, 4.69, 33.76], [0.36, 6.81, 32.58], [-2.68, 9.12, 32.67], [0.27, 3.75, 31.44], [-2.78, 12.22, 31.6], [-1.22, 7.96, 30.59], [-0.26, 5.78, 29.3], [-2.41, 10.19, 29.54], [0.22, 15.6, 41.31], [-2.46, 6.7, 41.3], [4.67, 7.92, 40.03], [-5.4, 10.19, 39.32], [3.15, 12.12, 39.31], [0.43, 16.48, 38.06], [-2.68, 5.83, 38.06], [4.69, 11.15, 37.02], [0.41, 18.66, 35.94], [3.17, 13.34, 35.94], [0.4, 15.43, 34.82], [-2.64, 6.88, 34.82], [4.7, 7.93, 33.78], [-5.46, 10.01, 32.7], [3.04, 12.3, 32.78], [0.11, 16.66, 31.31], [-2.86, 5.87, 31.66], [4.56, 11.21, 30.72], [-5.36, 9.41, 29.6], [3.06, 13.29, 29.79]], "relaxed_positions_A": [[-4.34, 12.14, 6.87], [1.44, 7.29, 6.87], [0.73, 4.84, 6.69], [2.17, 9.68, 6.69], [3.38, 6.13, 7.43], [-0.48, 10.97, 7.43], [-2.42, 13.36, 7.46], [-0.48, 18.2, 7.46], [-2.42, 14.6, 8.05], [-0.48, 9.75, 8.05], [2.36, 9.69, 8.04], [0.54, 4.84, 8.04], [-3.43, 10.88, 8.74], [0.53, 6.04, 8.74], [2.34, 8.51, 8.77], [0.57, 3.67, 8.78], [-0.55, 9.77, 9.45], [-2.35, 14.62, 9.45], [-1.47, 12.2, 9.54], [4.38, 7.36, 9.54], [1.51, 5.03, 10.97], [-4.41, 9.88, 10.97], [0.53, 7.42, 11.11], [-3.44, 12.27, 11.11], [3.48, 8.78, 11.67], [-0.57, 13.62, 11.67], [3.41, 6.4, 11.75], [-0.51, 11.24, 11.75], [3.39, 7.61, 12.39], [-0.49, 12.46, 12.39], [-3.39, 12.3, 12.48], [0.49, 7.46, 12.48], [-3.41, 13.52, 13.13], [0.51, 8.67, 13.13], [-3.48, 11.14, 13.21], [0.57, 6.29, 13.21], [-0.51, 12.49, 13.76], [3.41, 7.65, 13.76], [-1.49, 14.88, 13.89], [-1.41, 10.04, 13.89], [1.49, 7.72, 15.32], [1.41, 2.88, 15.32], [-5.3, 10.12, 15.45], [2.39, 5.27, 15.45], [-2.33, 11.47, 16.01], [-0.57, 16.31, 16.01], [3.41, 9.09, 16.09], [-0.51, 13.93, 16.09], [-2.42, 10.31, 16.73], [-0.49, 15.15, 16.73], [2.42, 5.3, 16.83], [-5.32, 10.15, 16.83], [2.39, 6.52, 17.47], [0.51, 1.68, 17.47], [2.33, 4.14, 17.55], [0.57, 8.99, 17.55], [-0.51, 15.19, 18.1], [-2.39, 10.34, 18.1], [4.32, 7.89, 18.23], [-1.41, 12.73, 18.23], [-4.32, 10.42, 19.67], [1.41, 5.57, 19.67], [0.51, 3.12, 19.79], [2.39, 7.96, 19.79], [-2.33, 14.16, 20.35], [5.23, 9.32, 20.35], [-2.39, 11.78, 20.43], [-0.51, 16.63, 20.43], [-2.42, 13.0, 21.07], [-0.49, 17.84, 21.07], [2.42, 8.0, 21.17], [0.49, 3.15, 21.17], [2.39, 9.21, 21.81], [0.51, 4.37, 21.81], [2.33, 6.83, 21.89], [0.57, 1.99, 21.89], [-0.53, 17.87, 22.44], [-2.37, 13.04, 22.45], [-1.5, 10.57, 22.57], [-1.39, 15.42, 22.57], [1.49, 3.39, 24.02], [1.43, 8.25, 24.02], [0.54, 5.82, 24.14], [-3.43, 10.66, 24.13], [3.46, 7.08, 24.82], [-0.58, 11.91, 24.72], [-2.4, 14.42, 24.88], [5.31, 9.6, 24.75], [3.37, 5.92, 25.54], [-0.53, 10.74, 25.45], [-3.39, 10.67, 25.53], [0.5, 5.84, 25.53], [-3.4, 11.91, 26.13], [0.53, 7.08, 26.13], [2.42, 9.49, 26.14], [0.52, 4.63, 26.17], [-0.68, 10.75, 26.8], [3.46, 5.94, 26.94], [-1.45, 13.08, 26.73], [4.41, 8.41, 26.68], [1.47, 12.14, 6.87], [-4.36, 7.29, 6.87], [0.73, 14.53, 6.69], [-3.64, 9.68, 6.69], [-2.42, 6.13, 7.43], [-0.48, 1.28, 7.43], [3.38, 13.36, 7.46], [-0.48, 8.51, 7.46], [-2.42, 4.91, 8.05], [5.33, 9.75, 8.05], [-3.45, 9.69, 8.04], [0.54, 14.53, 8.04], [2.37, 10.88, 8.74], [0.53, 15.73, 8.74], [-3.47, 8.51, 8.77], [0.57, 13.36, 8.78], [5.26, 9.77, 9.45], [-2.35, 4.93, 9.45], [-1.47, 2.51, 9.54], [-1.43, 7.36, 9.54], [1.51, 14.72, 10.97], [1.4, 9.88, 10.97], [0.53, 17.11, 11.11], [2.37, 12.27, 11.11], [-2.33, 8.78, 11.67], [-0.57, 3.93, 11.67], [-2.39, 6.4, 11.75], [-0.51, 1.55, 11.75], [-2.42, 7.61, 12.39], [-0.49, 2.77, 12.39], [2.42, 12.3, 12.48], [0.49, 17.15, 12.48], [2.39, 13.52, 13.13], [0.51, 18.37, 13.13], [2.33, 11.14, 13.21], [0.57, 15.99, 13.21], [-0.51, 2.8, 13.76], [-2.39, 7.65, 13.76], [-1.49, 5.19, 13.89], [4.39, 10.04, 13.89], [-4.32, 7.72, 15.32], [1.41, 12.57, 15.32], [0.51, 10.12, 15.45], [2.39, 14.96, 15.45], [3.48, 11.47, 16.01], [-0.57, 6.62, 16.01], [-2.39, 9.09, 16.09], [-0.51, 4.24, 16.09], [3.39, 10.31, 16.73], [-0.49, 5.46, 16.73], [2.42, 14.99, 16.83], [0.49, 10.15, 16.83], [-3.41, 6.52, 17.47], [0.51, 11.37, 17.47], [2.33, 13.83, 17.55], [-5.23, 8.99, 17.55], [-0.51, 5.49, 18.1], [3.41, 10.34, 18.1], [-1.49, 7.89, 18.23], [-1.41, 3.04, 18.23], [1.49, 10.42, 19.67], [1.41, 15.26, 19.67], [0.51, 12.81, 19.79], [-3.41, 7.96, 19.79], [-2.33, 4.47, 20.35], [-0.57, 9.32, 20.35], [3.41, 11.78, 20.43], [-0.51, 6.94, 20.43], [3.39, 13.0, 21.07], [-0.49, 8.15, 21.07], [-3.39, 8.0, 21.17], [0.49, 12.84, 21.17], [-3.41, 9.21, 21.81], [0.51, 14.06, 21.81], [-3.48, 6.83, 21.89], [0.57, 11.68, 21.89], [-0.52, 8.18, 22.44], [3.43, 13.03, 22.44], [4.3, 10.58, 22.56], [-1.39, 5.73, 22.57], [1.47, 13.09, 24.02], [-4.36, 8.23, 24.01], [0.53, 15.51, 24.11], [2.36, 10.67, 24.11], [-2.32, 7.1, 24.73], [-0.56, 2.27, 24.7], [-2.4, 4.74, 24.76], [-0.52, 9.55, 24.76], [-2.36, 5.93, 25.46], [-0.5, 1.1, 25.44], [2.41, 10.7, 25.51], [0.45, 15.53, 25.51], [2.41, 11.94, 26.09], [0.44, 16.77, 26.1], [-3.4, 9.45, 26.15], [0.42, 14.32, 26.14], [5.17, 10.8, 26.8], [-2.19, 5.94, 26.81], [-1.47, 3.48, 26.68], [-1.42, 8.31, 26.73], [0.24, 9.15, 41.39], [3.37, 9.94, 41.38], [-1.11, 11.16, 40.12], [0.43, 13.43, 39.4], [3.17, 5.67, 39.4], [0.46, 10.03, 38.14], [3.15, 9.07, 38.15], [-1.1, 14.39, 37.1], [0.43, 12.21, 36.02], [3.19, 6.89, 36.03], [0.43, 8.98, 34.91], [3.19, 10.12, 34.91], [-1.08, 11.19, 33.89], [0.26, 13.37, 32.65], [3.16, 5.96, 32.78], [0.66, 10.02, 31.56], [3.26, 8.87, 30.19], [-1.4, 14.43, 30.55], [0.2, 12.33, 29.66], [2.62, 6.11, 28.93], [0.24, 2.69, 41.39], [-2.44, 13.17, 41.38], [-1.11, 4.7, 40.12], [0.43, 6.97, 39.4], [-2.64, 8.9, 39.4], [0.46, 3.57, 38.14], [-2.65, 12.3, 38.15], [-1.1, 7.93, 37.1], [0.43, 5.75, 36.02], [-2.62, 10.12, 36.03], [0.43, 2.52, 34.91], [-2.62, 13.35, 34.91], [-1.09, 4.71, 33.87], [0.35, 6.85, 32.66], [-2.73, 9.22, 32.77], [0.26, 3.87, 31.5], [-2.82, 12.26, 31.7], [-1.28, 8.02, 30.72], [-0.37, 5.84, 29.38], [-2.35, 10.27, 29.6], [0.24, 15.61, 41.39], [-2.44, 6.71, 41.38], [4.7, 7.93, 40.12], [-5.38, 10.2, 39.4], [3.17, 12.13, 39.4], [0.46, 16.49, 38.14], [-2.65, 5.84, 38.15], [4.71, 11.16, 37.1], [0.43, 18.67, 36.02], [3.19, 13.35, 36.03], [0.43, 15.44, 34.91], [-2.62, 6.89, 34.91], [4.74, 7.94, 33.94], [-5.56, 10.07, 32.69], [3.04, 12.36, 32.84], [-0.2, 16.94, 31.23], [-3.1, 6.01, 31.76], [4.51, 11.39, 30.72], [-5.39, 9.77, 29.37], [2.98, 13.49, 29.8]], "largest_force_eV_per_A": 0.073}, "notes_on_the_results": {"warnings": ["The joined cell has rearranged, moving an atom of Sn in AuSn₄ by 1.4 Å, and another search could end elsewhere."]}, "run_times": ["structure search with the learned potential PET-MAD and D3 (260 atoms): 723 s on 16 vCPUs (AMD EPYC).", "r²SCAN+rVV10 potentials and edges of a bulk crystal in our DFT code (20 atoms): 9 s on 16 vCPUs (AMD EPYC).", "HSE06 band edges of a bulk crystal in our DFT code (20 atoms): 14 s on 16 vCPUs (AMD EPYC).", "r²SCAN+rVV10 relaxation of a slab in our DFT code, 3 runs (60 to 260 atoms): 116 to 2,428 s each on 16 vCPUs (Intel Xeon).", "r²SCAN+rVV10 single point of a slab in our DFT code (260 atoms): 712 s on 60 vCPUs (Intel Xeon).", "r²SCAN+rVV10 single point of a slab in our DFT code, 2 runs (60 to 200 atoms): 105 to 191 s each on 16 vCPUs (AMD EPYC, Intel Xeon)."]}